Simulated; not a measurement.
{"material": "Pm-3m TiIr₃(110) on Fd-3m MgAl₂O₄(110)", "family": "metals on semiconductors and insulators", "design": {"substrate": "MgAl2O4", "film": "TiIr3", "fit": 1}, "method": "One abrupt interface between two stoichiometric slabs in vacuum, at 0 K, with the film strained to the substrate. Indices are on the axes of each space group's standard setting. Each crystal was relaxed beforehand in r²SCAN+rVV10 in VASP. The learned potential PET-MAD ranked its faces and endings, and with D3 chose the arrangement, and but for magnetic metals and some other magnets set the film's thinning and inner displacements and each slab's far face, which DFT holds as they are. r²SCAN+rVV10 in our DFT code (PAW, 480 eV, dipole correction) relaxed up to 6 Å on each side of the interface, and the same atoms of each slab alone, for up to three pairs of endings. The values are those of the pair with the highest work of separation less the cost of its two cuts, which is the potential's less what the bare slabs gain in DFT. Band edges are those of the unstrained bulk crystals in HSE06, plus any spin–orbit shift from r²SCAN in VASP, lined up by the atoms' potentials in each slab's middle, and followed to the interface along any field there.", "check_against_measurements": {"summary": "The barriers were compared with published measurements on 249 pairs, whatever face was measured and with a pair's two barriers related by its measured gap, and were 0.45 eV off for electrons and 0.53 for holes (root mean square), with the largest misses on wide gaps. Their differences between two substrates under one metal beat predicting none, though for electrons only narrowly without the gaps of over 5 eV, but those between two metals on one substrate didn't: they were 0.44 eV off against 0.38, though 70% of those measured at 0.2 eV or more had the right sign. The works were compared with those of 62 pairs, mostly from liquid drops on ceramics or glass and then raised by 28% (the median by which the solid metals' calculated surface energies exceed their liquids' measured surface tensions), and were 0.76 J/m² too high on average, most of all on nitrides, SiC and diamond, and their differences were worse than predicting none (1.04 against 0.54 J/m²). The dipole is unchecked. Where two metals' barriers were calculated to differ by 0.65 eV or more, the measured difference was typically a third of that, so a ranking of metals is the calculation's, and may not hold in real contacts. The 25 electron barriers that were calculated at 0.6 eV or less, with 1.5 eV or more for holes, were 0.5 eV too low on average. About a fifth of the library was added after this comparison: most of its magnets, ordered alloys and semimetals, every crystal of over 24 atoms, and those with Pr, Nd or a noble gas. Eleven electron barriers with those metals, seven of them Cr's, were then 0.77 eV off, or 0.43 without Cr on BN, which was 2.2 eV too low. Three more were stopped unfinished.", "properties": {"electron barrier": {"bar": "missed, with an error in a change of substrate of 0.63 eV, against a bar of 0.40 and 1.31 for predicting no change", "least_change_taken_as_resolved": "0.65 eV"}, "hole barrier": {"bar": "missed, with an error in a change of substrate of 0.80 eV, against a bar of 0.40 and 1.71 for predicting no change", "least_change_taken_as_resolved": "0.8 eV"}}, "failed": {"a barrier's change between two metals on one substrate": "an error of 0.44 eV, against a bar of 0.40 and 0.38 for predicting no change", "work of separation": "an error in a change of 1.04 J/m², against a bar of 0.45 and 0.54 for predicting no change"}}, "known_limit": "Against measurements of liquid metals on crystals with a gap, this method's works of separation did worse than predicting no change. They are those of ideal, clean faces, and can be many times the measured ones, above all on diamond, SiC and nitrides. Our DFT code often warns that a k-mesh, which is shifted off Γ, lacks the crystal's symmetry. For 107 bulk crystals with that warning, the HSE06 gaps were within 0.1 eV of VASP's. Its effect on the slabs is untested.", "warnings": ["Nothing tests how far the two crystals would react in time, or whether this interface could be grown. Other faces, endings or oxygen contents can give very different values."], "caution": "Some of these results are doubtful; see the notes after them.", "substrate": {"formula": "MgAl2O4", "space_group": "Fd-3m", "lattice_lengths_A": [8.062, 8.062, 8.062], "face": "(110)", "cells_in_the_ending": 1, "outer_planes_before_relaxing": "AlO, O at 0.3 Å, Mg₂Al₂O₄ at 1.6 Å, Al₂O₂ at 2.9 Å (the cut goes through a plane of Al₂O₂, and leaves it partly filled, with AlO)", "on_the_relaxed_bare_face": "each element's outermost atom lies at a depth of 0.0 Å for O, 0.3 Å for Al and 1.2 Å for Mg", "hse06_gap_eV": 7.27, "r2scan_rvv10_gap_without_spin_orbit_coupling_eV": 6.22, "spin_orbit_coupling_included": false, "bare_ionisation_energy_eV": 8.0, "bare_electron_affinity_eV": 0.73}, "film": {"formula": "TiIr3", "space_group": "Pm-3m", "lattice_lengths_A": [3.841, 3.841, 3.841], "face": "(110)", "cells_in_the_ending": 1, "outer_planes_before_relaxing": "TiIr, Ir₂ at 1.4 Å, TiIr at 2.7 Å", "on_the_relaxed_bare_face": "each element's outermost atom lies at a depth of 0.0 Å for Ti and 0.0 Å for Ir", "note": "The lattice lengths are the unstrained crystal's, and the bare levels the strained film's.", "bare_work_function_eV": 4.32}, "fit": "2 cells of TiIr₃(110) on 1 of MgAl₂O₄(110), with [1-10] along [1-10], in 46.0 Å² and 138 atoms; the film is strained by +5.0% and +5.0% in the plane and −2.2% along its normal", "values": {"electron_barrier_eV": 3.59, "hole_barrier_eV": 3.68, "work_of_separation_J_per_m2": 2.06, "shortest_distance_across_A": 1.85, "interface_dipole_eV": 0.0}, "standard_errors": {}, "definitions": {"electron_barrier_eV": "The substrate's conduction edge less the Fermi level.", "hole_barrier_eV": "The Fermi level less the substrate's valence edge.", "work_of_separation_J_per_m2": "The energy to part the interface into two relaxed slabs, with the film still strained.", "shortest_distance_across_A": "The shortest distance between an atom of the substrate and one of the film.", "interface_dipole_eV": "How far joining raises the film's levels against the substrate's, from where a common vacuum level puts them."}, "search": ["the learned potential PET-MAD, with D3's dispersion, relaxed 32 placings of 2 pairs of endings, and has a work of separation of 2.31 J/m² for this one", "MgAl₂O₄ ends, before relaxing and in one cell of its face, in AlO, O at 0.3 Å, Mg₂Al₂O₄ at 1.6 Å, Al₂O₂ at 2.9 Å (the cut goes through a plane of Al₂O₂, and leaves it partly filled, with AlO)", "TiIr₃ ends, before relaxing and in one cell of its face, in TiIr, Ir₂ at 1.4 Å, TiIr at 2.7 Å"], "other_endings": ["in the same DFT with TiIr₃ ending in Ir₂, TiIr at 1.4 Å, Ir₂ at 2.7 Å, which ranks 0.22 J/m² behind: electron barrier 3.26 eV, hole barrier 4.01 eV, dipole +0.75 eV and work of separation 1.81 J/m², with a bare work function of 4.75 eV for TiIr₃ and Ir–O nearest across (its joined cell's furthest atom, of O, moved 0.22 Å)"], "bonding": "shortest distance across 1.85 Å (Ti–O, the film's atom first); contacts within 1.17 times their covalent radii and 0.7 Å of both atoms' shortest: Ti–O 4.4 per nm² at 1.85–1.95 Å, Ir–Al 2.2 per nm² at 2.68 Å, Ir–Mg 2.2 per nm² at 3.14 Å", "structure": {"cell_A": [[5.7, 0.0, 0.0], [0.0, 8.062, 0.0], [0.0, 0.0, 46.08]], "symbols": "O Al O Mg Mg Al Al O O O O O O Al Al O O Mg Mg Al Al O O O O O O Al Al O O Mg Mg Al Al O O O O O O Al Al O O Mg Mg Al Al O O O O O O Al Al O O Mg Mg Al Al O O O O O O Al Al O O Mg Mg Al Al O O O O O O Al Al O O Mg Mg Al Al O O O O O Al O Ir Ir Ti Ir Ir Ir Ti Ir Ir Ir Ti Ir Ir Ir Ti Ir Ir Ir Ti Ir Ir Ir Ti Ir Ir Ir Ti Ir Ir Ir Ti Ir Ir Ir Ti Ir Ir Ir Ti Ir", "substrate_atoms": 98, "positions_from_the_learned_potential_A": [[3.7, 4.55, 6.52], [3.01, 3.0, 6.85], [2.93, 1.2, 6.72], [2.95, 5.98, 7.72], [5.48, 4.13, 7.77], [1.57, 0.89, 8.0], [4.17, 0.88, 8.14], [4.21, 2.74, 8.18], [4.38, 7.2, 8.04], [1.48, 2.97, 7.78], [1.4, 7.17, 7.93], [2.78, 1.15, 9.34], [0.07, 0.91, 9.06], [0.06, 6.99, 9.21], [2.87, 3.04, 9.49], [2.86, 4.9, 9.47], [0.0, 5.12, 9.44], [0.01, 1.99, 10.72], [2.85, 7.97, 10.83], [4.29, 5.06, 10.76], [1.42, 5.05, 10.75], [1.26, 6.92, 10.75], [1.56, 3.14, 10.78], [4.46, 6.94, 10.77], [4.14, 3.13, 10.83], [5.7, 5.15, 12.03], [2.85, 4.93, 12.03], [2.85, 3.02, 12.19], [5.7, 7.05, 12.19], [0.0, 0.9, 12.34], [2.85, 1.12, 12.34], [2.85, 6.05, 13.61], [5.7, 4.03, 13.61], [1.43, 1.01, 13.61], [4.28, 1.01, 13.61], [4.12, 2.91, 13.61], [4.43, 7.16, 13.61], [1.58, 2.91, 13.61], [1.27, 7.16, 13.61], [2.85, 1.12, 14.89], [5.7, 0.9, 14.89], [0.0, 7.05, 15.04], [2.85, 3.02, 15.04], [2.85, 4.93, 15.19], [5.7, 5.15, 15.19], [5.7, 2.02, 16.46], [2.85, 0.0, 16.46], [4.28, 5.04, 16.46], [1.43, 5.04, 16.46], [1.27, 6.95, 16.46], [1.58, 3.13, 16.46], [4.43, 6.95, 16.46], [4.12, 3.13, 16.46], [0.0, 5.15, 17.74], [2.85, 4.93, 17.74], [2.85, 3.02, 17.89], [0.0, 7.05, 17.89], [5.7, 0.9, 18.04], [2.85, 1.12, 18.04], [2.85, 6.05, 19.31], [0.0, 4.03, 19.31], [1.43, 1.01, 19.31], [4.28, 1.01, 19.31], [4.12, 2.91, 19.31], [4.43, 7.16, 19.31], [1.58, 2.91, 19.31], [1.27, 7.16, 19.31], [2.85, 1.12, 20.59], [0.0, 0.9, 20.59], [0.0, 7.05, 20.74], [2.85, 3.02, 20.74], [2.85, 4.93, 20.89], [0.0, 5.15, 20.89], [0.01, 2.04, 22.15], [2.85, 7.99, 22.1], [4.28, 5.05, 22.17], [1.42, 5.04, 22.17], [1.26, 6.93, 22.16], [1.57, 3.15, 22.14], [4.45, 6.93, 22.15], [4.13, 3.14, 22.14], [5.7, 5.11, 23.51], [2.84, 4.93, 23.44], [2.85, 3.06, 23.51], [0.02, 7.0, 23.67], [0.05, 0.96, 23.78], [2.81, 1.17, 23.58], [2.87, 6.11, 25.02], [5.59, 4.07, 25.21], [1.52, 0.94, 24.88], [4.21, 0.94, 24.74], [4.16, 2.78, 24.91], [4.37, 7.26, 24.86], [1.55, 2.89, 25.03], [1.35, 7.23, 24.93], [2.96, 1.07, 26.15], [2.86, 3.03, 26.29], [3.53, 4.74, 26.22], [2.33, 2.88, 39.56], [5.01, 2.87, 39.56], [3.66, 0.87, 38.38], [0.81, 0.86, 38.39], [5.08, 2.88, 37.02], [2.25, 2.87, 37.02], [0.81, 0.86, 35.72], [3.66, 0.86, 35.69], [2.24, 2.87, 34.36], [5.09, 2.87, 34.36], [3.66, 0.86, 33.03], [0.81, 0.86, 33.03], [5.1, 2.87, 31.66], [2.22, 2.87, 31.66], [0.93, 0.9, 30.43], [3.68, 0.87, 30.43], [2.29, 2.85, 28.88], [5.09, 2.82, 28.94], [3.68, 0.76, 27.91], [0.65, 0.83, 27.85], [2.33, 6.91, 39.56], [5.01, 6.9, 39.56], [3.66, 4.9, 38.38], [0.81, 4.89, 38.39], [5.08, 6.91, 37.02], [2.25, 6.9, 37.02], [0.81, 4.89, 35.72], [3.66, 4.89, 35.69], [2.24, 6.9, 34.36], [5.09, 6.9, 34.36], [3.66, 4.89, 33.03], [0.81, 4.89, 33.03], [5.09, 6.9, 31.69], [2.23, 6.91, 31.66], [0.73, 4.85, 30.46], [3.62, 4.88, 30.43], [2.24, 6.93, 28.98], [5.15, 6.96, 29.03], [4.09, 4.98, 27.96], [0.97, 4.9, 27.94]], "relaxed_positions_A": [[3.7, 4.55, 6.52], [3.01, 3.0, 6.85], [2.93, 1.2, 6.72], [2.95, 5.98, 7.72], [5.48, 4.13, 7.77], [1.57, 0.89, 8.0], [4.17, 0.88, 8.14], [4.21, 2.74, 8.18], [4.38, 7.2, 8.04], [1.48, 2.97, 7.78], [1.4, 7.17, 7.93], [2.78, 1.15, 9.34], [0.07, 0.91, 9.06], [0.06, 6.99, 9.21], [2.87, 3.04, 9.49], [2.86, 4.9, 9.47], [0.0, 5.12, 9.44], [0.01, 1.99, 10.72], [2.85, 7.97, 10.83], [4.29, 5.06, 10.76], [1.42, 5.05, 10.75], [1.26, 6.92, 10.75], [1.56, 3.14, 10.78], [4.46, 6.94, 10.77], [4.14, 3.13, 10.83], [5.7, 5.15, 12.03], [2.85, 4.93, 12.03], [2.85, 3.02, 12.19], [5.7, 7.05, 12.19], [0.0, 0.9, 12.34], [2.85, 1.12, 12.34], [2.85, 6.05, 13.61], [5.7, 4.03, 13.61], [1.43, 1.01, 13.61], [4.28, 1.01, 13.61], [4.12, 2.91, 13.61], [4.43, 7.16, 13.61], [1.58, 2.91, 13.61], [1.27, 7.16, 13.61], [2.85, 1.12, 14.89], [5.7, 0.9, 14.89], [0.0, 7.05, 15.04], [2.85, 3.02, 15.04], [2.85, 4.93, 15.19], [5.7, 5.15, 15.19], [5.7, 2.02, 16.46], [2.85, 0.0, 16.46], [4.28, 5.04, 16.46], [1.43, 5.04, 16.46], [1.27, 6.95, 16.46], [1.58, 3.13, 16.46], [4.43, 6.95, 16.46], [4.12, 3.13, 16.46], [0.0, 5.15, 17.74], [2.85, 4.93, 17.74], [2.85, 3.02, 17.89], [0.0, 7.05, 17.89], [5.7, 0.9, 18.04], [2.85, 1.12, 18.04], [2.85, 6.05, 19.31], [0.0, 4.03, 19.31], [1.43, 1.01, 19.31], [4.28, 1.01, 19.31], [4.12, 2.91, 19.31], [4.43, 7.16, 19.31], [1.58, 2.91, 19.31], [1.27, 7.16, 19.31], [2.85, 1.12, 20.59], [0.0, 0.9, 20.59], [0.0, 7.05, 20.74], [2.85, 3.02, 20.74], [2.85, 4.93, 20.89], [0.0, 5.15, 20.89], [0.01, 2.04, 22.15], [2.85, 7.99, 22.11], [4.28, 5.05, 22.17], [1.42, 5.04, 22.18], [1.26, 6.92, 22.16], [1.57, 3.15, 22.15], [4.45, 6.93, 22.15], [4.13, 3.14, 22.14], [5.7, 5.11, 23.5], [2.85, 4.93, 23.45], [2.85, 3.06, 23.53], [0.03, 7.0, 23.68], [0.04, 0.96, 23.78], [2.81, 1.17, 23.59], [2.88, 6.11, 25.04], [5.59, 4.08, 25.22], [1.52, 0.94, 24.87], [4.21, 0.94, 24.75], [4.16, 2.78, 24.93], [4.37, 7.26, 24.86], [1.55, 2.89, 25.06], [1.36, 7.23, 24.92], [2.96, 1.06, 26.19], [2.87, 3.01, 26.32], [3.54, 4.73, 26.25], [2.32, 2.88, 39.61], [5.0, 2.88, 39.61], [3.65, 0.87, 38.43], [0.8, 0.86, 38.45], [5.07, 2.88, 37.08], [2.24, 2.87, 37.07], [0.8, 0.86, 35.77], [3.65, 0.86, 35.74], [2.23, 2.88, 34.42], [5.08, 2.88, 34.42], [3.65, 0.86, 33.09], [0.8, 0.86, 33.09], [5.1, 2.87, 31.73], [2.21, 2.88, 31.72], [0.89, 0.89, 30.51], [3.65, 0.88, 30.47], [2.26, 2.86, 28.93], [5.09, 2.81, 29.03], [3.73, 0.75, 27.95], [0.71, 0.83, 27.95], [2.32, 6.91, 39.61], [5.0, 6.91, 39.61], [3.65, 4.9, 38.43], [0.8, 4.89, 38.45], [5.07, 6.91, 37.08], [2.24, 6.9, 37.07], [0.8, 4.89, 35.77], [3.65, 4.89, 35.74], [2.23, 6.91, 34.42], [5.08, 6.91, 34.42], [3.65, 4.89, 33.09], [0.8, 4.89, 33.09], [5.1, 6.91, 31.76], [2.21, 6.91, 31.73], [0.7, 4.86, 30.53], [3.63, 4.89, 30.49], [2.23, 6.94, 29.06], [5.13, 6.95, 29.12], [4.05, 4.98, 28.01], [0.96, 4.92, 28.04]], "largest_force_eV_per_A": 0.028}, "notes_on_the_results": {"warnings": ["MgAl₂O₄'s bare levels, and so the dipole, are those of its partly filled plane, and may be far from a real surface's. So may the line-up, where the crystals hardly bond."]}, "run_times": ["structure search with the learned potential PET-MAD and D3 (138 atoms): 355 s on 16 vCPUs (AMD EPYC).", "r²SCAN+rVV10 potentials and edges of a bulk crystal in our DFT code (14 atoms): 4 s on 16 vCPUs (AMD EPYC).", "HSE06 band edges of a bulk crystal in our DFT code (14 atoms): 11 s on 16 vCPUs (Intel Xeon).", "r²SCAN+rVV10 relaxation of a slab in our DFT code, 5 runs (40 to 138 atoms): 69 to 347 s each on 16 vCPUs (AMD EPYC, Intel Xeon).", "r²SCAN+rVV10 single point of a slab in our DFT code, 5 runs (40 to 138 atoms): 45 to 462 s each on 16 vCPUs (Intel Xeon)."]}